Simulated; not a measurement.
{"property": "nucleation of a metal on a surface: a small cluster, flat against heaped", "metal": "Ni", "atoms": 3, "substrate": "bare rutile TiO₂(110)", "series": ["Ni clusters on bare rutile TiO₂(110), by the number of atoms", "Clusters of 3 atoms on bare rutile TiO₂(110), by the metal", "Clusters of 3 Ni atoms, by the substrate"], "slab": "The slab was cut from the bulk crystal, with 3 trilayers, of which the lowest is held. Its back has split water, which stands in for the crystal below. Its cell has 126 atoms. Binding on this face swings with the number of layers. The slab's highest filled level lies in its lower half, about 0.3 eV inside the upper half's gap.", "method": "Plane-wave PAW DFT, with a dipole correction, a 2×2 k-mesh and 0.03 eV of Gaussian smearing, from which the energies are extrapolated to none. r²SCAN+rVV10 (cutoff 570 eV) chose the structures. PBEsol (510 eV) and rev-vdW-DF2 (510 eV) relaxed those again wherever they give a value, with no wider search. All are on r²SCAN+rVV10's lattice. In the DFT code each final energy had a search for lower electronic states with collinear spins, which doesn't try every magnetic order. There is no spin–orbit, zero-point or thermal term, and no vibrations were calculated. The free atom is in each method's lowest state, which needn't be the real atom's.", "search": "The learned potentials PET-MAD-S v1.6.0 and PET-OMat-S v1.0.0 (with D3) and a third one relaxed 390 random, grown and altered starts, and any that split or came within 4.3 Å of its periodic image was dropped. r²SCAN+rVV10 at 450 eV on a 1×1 k-mesh shifted off Γ began to relax 20 of their low structures, and went on with 9, of which 4 had the full settings. A potential also chose some of the relaxations' steps, but every structure here ends on DFT's own forces (at most 0.06 eV/Å, or 0.08 in the other relaxed methods).", "definitions": "A cluster is heaped if an atom sits on top of others, or stands over 1.2 Å above one and clearly further from the slab, so an upright one counts. Any other is called flat, and can be tilted, puckered or even three-dimensional. Either may be a saddle. One under which a bond of the slab has parted counts apart, as reacted. Reactions, alloying and defects weren't searched for. But for their difference, the energies are of the lower of flat and heaped, and a positive binding is a gain.", "known_errors": "This method missed our own marks against measurements. In r²SCAN+rVV10, dimers' binding on metals had a median error of 47% (0.09 eV; always guessing the measured median gives 34%), too strong in 6 of 14, with the right sign in 10 of 11 changes over 0.1 eV. Lone atoms' binding, nearly all on metals, had a median error of 26% (0.53 eV; always guessing the measured median gives 15%), too strong in 21 of 26, with the right sign in 48 of 62 changes over 0.1 eV. Whether the flat cluster of six is the lower gave the observed wetting in 50 of 59 pairs, and wrongly said 'wets' in 9 and 'does not wet' in 0, while guessing that metals alone are wetted gets 50. No nitride, silica or passivated face was among these. A search of twice the effort from another seed, on 25 random pairs of this sort, ended over 0.1 eV lower for 8 of 129 structures and as much higher for 1 (by at most 1.2 eV, or 11% of that one's binding against free atoms). It found 6 forms that the first hadn't, and missed 3. With a denser mesh (and a metal one layer thicker) or a wider sheet, the binding per atom of 12 clusters of four against free atoms moved by at most 0.09 eV (2%). Heaped less flat moved by at most 0.11 eV (10% of its mean size), but for one case whose new search missed the lowest heap, by 2.0 eV.", "doubts": ["Some of these results are doubtful; see the notes after them."], "energies_eV": {"heaped less flat, for the whole cluster (positive if flat is lower)": {"r²SCAN+rVV10": 0.21, "PBEsol": 0.01, "rev-vdW-DF2": -0.12}, "binding per atom, against lone adatoms": {"r²SCAN+rVV10": 0.48, "rev-vdW-DF2": 0.36}, "binding of the last atom, against a lone adatom": {"r²SCAN+rVV10": 0.76, "rev-vdW-DF2": 0.79}, "energy per atom over the bulk metal": {"r²SCAN+rVV10": 1.73, "PBEsol": 1.94, "rev-vdW-DF2": 1.76}, "binding per atom, against free atoms": {"r²SCAN+rVV10": 3.12, "PBEsol": 3.52, "rev-vdW-DF2": 3.11}}, "agreement_on_the_sign": {"heaped less flat, for the whole cluster (positive if flat is lower)": "the methods disagree", "binding per atom, against lone adatoms": "all 2 methods agree"}, "structures_in_r²SCAN+rVV10": {"surface_cell_ang": [[10.97, 0.0], [3.31, 10.46]], "flat": {"shape": "planar", "raised_atoms": 0, "distances_between_neighbours_ang": [2.29, 2.4, 2.43], "each_atom's_nearest_in_the_slab_ang": ["O 1.95, O 2.11", "O 1.96", "O 1.96, O 2.00"], "heights_over_the_clean_slab's_highest_atom_but_H_ang": [0.6, 0.78, 0.59], "largest_move_of_a_slab_atom_but_H_ang": 0.27, "bader_charge_e": 1.14, "atoms'_Hirshfeld_moments_muB": [0.9, 1.1, 1.1], "moment_of_the_cell_muB": 2.9, "work_function_eV": 4.5, "binding_within_the_cluster_lifted_off_and_frozen_eV": 4.29, "binding_of_that_frozen_cluster_to_the_slab_eV": 5.08, "distance_to_its_periodic_image_ang": 8.8, "atoms_from_its_middle_ang": ["Ni -1.34 -0.18 -0.06", "Ni 0.91 -1.08 0.12", "Ni 0.43 1.26 -0.07"], "nearest_slab_atoms_ang": ["O -2.27 1.41 -0.68", "O 0.11 3.11 -0.64", "O 1.52 -1.19 -1.74", "O 0.11 0.89 -2.00", "O -2.43 -1.04 -1.65", "Ti -0.45 -1.10 -2.00", "O 1.42 -3.58 -0.63", "Ti 2.03 0.66 -2.13", "Ti -1.23 2.45 -1.94", "O 2.45 2.52 -1.80", "Ti -3.63 0.64 -1.76", "O 3.83 -1.94 -0.64", "Ti 2.70 -2.89 -1.77", "O -0.91 -2.98 -1.85"]}, "heaped": {"shape": "planar", "raised_atoms": 1, "distances_between_neighbours_ang": [2.21, 2.22, 2.48], "each_atom's_nearest_in_the_slab_ang": ["Ti 3.46", "O 1.99, O 2.01", "O 1.99, O 2.01"], "heights_over_the_clean_slab's_highest_atom_but_H_ang": [2.23, 0.6, 0.6], "largest_move_of_a_slab_atom_but_H_ang": 0.22, "bader_charge_e": 0.71, "atoms'_Hirshfeld_moments_muB": [1.1, 0.6, 0.7], "moment_of_the_cell_muB": 2.0, "highest_filled_and_lowest_empty_level_on_the_mesh_from_the_vacuum_eV": [-4.83, -4.47], "binding_within_the_cluster_lifted_off_and_frozen_eV": 4.45, "binding_of_that_frozen_cluster_to_the_slab_eV": 4.71, "distance_to_its_periodic_image_ang": 9.7, "atoms_from_its_middle_ang": ["Ni -0.45 -0.33 1.09", "Ni 0.96 -0.83 -0.54", "Ni -0.51 1.17 -0.54"], "nearest_slab_atoms_ang": ["O 1.53 -2.65 -1.13", "O -2.07 2.26 -1.13", "O 0.23 1.74 -2.33", "O 1.72 -0.31 -2.33", "Ti -0.36 -0.26 -2.37", "Ti 2.90 -1.95 -2.29", "Ti -0.99 3.35 -2.29", "O -2.30 -0.15 -2.36", "O -0.84 -2.15 -2.36", "O 4.00 -1.08 -1.15", "O 0.18 4.15 -1.15", "Ti 2.10 1.54 -2.59", "Ti -3.39 1.53 -2.22", "Ti 0.44 -3.70 -2.22"]}}, "lone_adatom": {"binding_against_the_free_atom_eV": {"r²SCAN+rVV10": 2.65, "rev-vdW-DF2": 2.75}, "in_r²SCAN+rVV10": {"each_atom's_nearest_in_the_slab_ang": ["O 1.81, O 1.81"], "heights_over_the_clean_slab's_highest_atom_but_H_ang": [1.09], "largest_move_of_a_slab_atom_but_H_ang": 0.3, "bader_charge_e": 0.79, "atoms'_Hirshfeld_moments_muB": [0.9], "moment_of_the_cell_muB": 1.0, "work_function_eV": 4.28}}, "free_atom's_unpaired_electrons": {"r²SCAN+rVV10": 2.0, "PBEsol": 2.0, "rev-vdW-DF2": 2.0, "HSE06+D3(BJ)": 2.0}, "bulk_metal_cohesive_energy_eV": {"r²SCAN+rVV10": 4.85, "PBEsol": 5.46, "rev-vdW-DF2": 4.88}, "clean_slab_in_r²SCAN+rVV10": {"band_edges_from_the_vacuum_on_a_2x2_mesh_through_Gamma_eV": [-7.53, -5.3]}, "other_runs": "Those of the lone adatom, the clean slab and the other references are in this pair's record of two atoms, and each smaller cluster's in its own.", "notes_on_the_results": {"doubts": ["The program questioned the state or energy of the lone adatom in HSE06+D3(BJ) (changed_filling, excitonic_instability), the flat cluster of 2 in HSE06+D3(BJ) (dispersion_reference_change) and the free atom in rev-vdW-DF2 (unconfirmed_state)."]}, "run_times": ["relaxations with a learned potential, and not DFT, 4 runs (129 atoms): 2 to 21 s each on one shared H100.", "search for a cluster's structures on the learned potential PET-MAD-S v1.6.0 (129 atoms): 980 s on 8 vCPUs (AMD EPYC).", "search for a cluster's structures on the learned potential PET-OMat-S v1.0.0 (129 atoms): 502 s on 8 vCPUs (Intel Xeon).", "r²SCAN+rVV10 points of a first look at a cluster, in the DFT code, 9 runs (129 atoms): 145 to 683 s each on 8 vCPUs (AMD EPYC, AMD EPYC 9755, Intel Xeon).", "r²SCAN+rVV10 points of a first look at a cluster (first steps chosen on PET-MAD-S v1.6.0, corrected to them), in the DFT code, 4 runs (129 atoms): 234 to 611 s each on 8 vCPUs (AMD EPYC 9755, Intel Xeon).", "r²SCAN+rVV10 points of a first look at a cluster (first steps chosen on PET-OMat-S v1.0.0, corrected to them), in the DFT code, 7 runs (129 atoms): 288 to 1,357 s each on 8 vCPUs (AMD EPYC 9755, Intel Xeon).", "r²SCAN+rVV10 points that relax a cluster (first steps chosen on PET-OMat-S v1.0.0, corrected to them), in the DFT code, 3 runs (129 atoms): 697 to 3,016 s each on 8 vCPUs (AMD EPYC, AMD EPYC 9755).", "r²SCAN+rVV10 points that relax a cluster, in the DFT code, 3 runs (129 atoms): 289 to 1,589 s each on 8 vCPUs (AMD EPYC 9755).", "r²SCAN+rVV10 points that relax a cluster (first steps chosen on PET-MAD-S v1.6.0, corrected to them), in the DFT code, 3 runs (129 atoms): 338 to 1,089 s each on 8 vCPUs (AMD EPYC 9755).", "r²SCAN+rVV10 points that relax a cluster, with the search for lower states (first steps chosen on PET-OMat-S v1.0.0, corrected to them), in the DFT code, 2 runs (129 atoms): 1,394 to 3,100 s each on 16 vCPUs (AMD EPYC, Intel Xeon).", "r²SCAN+rVV10 points that relax a cluster, with the search for lower states (first steps chosen on PET-MAD-S v1.6.0, corrected to them), in the DFT code (129 atoms): 923 s on 16 vCPUs (Intel Xeon).", "r²SCAN+rVV10 points that relax a cluster, with the search for lower states, in the DFT code (129 atoms): 1,809 s on 16 vCPUs (Intel Xeon).", "PBEsol points that relax a cluster, with the search for lower states (first steps chosen on PET-OMat-S v1.0.0, corrected to them), in the DFT code (129 atoms): 1,042 s on 16 vCPUs (AMD EPYC).", "rev-vdW-DF2 points that relax a cluster, with the search for lower states (first steps chosen on PET-OMat-S v1.0.0, corrected to them), in the DFT code (129 atoms): 1,626 s on 16 vCPUs (Intel Xeon).", "r²SCAN+rVV10 single points of a cluster lifted off its slab, with the search for lower states, in the DFT code, 2 runs (3 atoms): 297 to 354 s each on 8 vCPUs (AMD EPYC).", "PBEsol points that relax a cluster, with the search for lower states, in the DFT code (129 atoms): 608 s on 16 vCPUs (AMD EPYC).", "rev-vdW-DF2 points that relax a cluster, with the search for lower states, in the DFT code (129 atoms): 1,155 s on 16 vCPUs (Intel Xeon)."]}